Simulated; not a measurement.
{"formula": "LiBaPd2Ge2", "space_group": "P-3m1", "property": "Bader charges", "method": {"name": "r²SCAN, with Bader's analysis of the density", "program": "our DFT code", "known_error": "In our tests on over 100 crystals, our DFT code's and VASP's mean charges of an element differed by 0.01 e in the median, and by about 0.3 e at most, in perchlorates, where our DFT code's match a calculation with all the electrons."}, "notes": ["A Bader charge is not an oxidation state: in a salt it's usually smaller, and in an alloy it also counts how the atoms share the space.", "Our own script averages the atoms' charges, and gives any maximum of the density on a bond between two like atoms of a non-metal or metalloid to those atoms.", "Electrons between the atoms, as in an electride, count as an atom's unless the density has a maximum there."], "values": {"mean_charges_e": {"Li": 0.86, "Ba": 1.26, "Pd": -0.79, "Ge": -0.27}, "mean_basin_volumes_Å3": {"Li": 3.3, "Ba": 28.4, "Pd": 23.4, "Ge": 22.9}}, "structure": {"cell": {"a": 4.333, "c": 7.644}, "sites": [["Li", "1a", 0, 0, 0], ["Ba", "1b", 0, 0, 0.5], ["Pd", "2d", "1/3", "2/3", 0.1256], ["Ge", "2d", "1/3", "2/3", 0.8027]], "relaxed_in": "r²SCAN", "starting_structure": "a guess, made by putting other elements into another crystal's structure, and relaxing or resizing it with learned potentials"}, "ground_state": {"method": "r²SCAN", "program": "our DFT code", "energy_above_hull_meV_per_atom": 0, "magnetic_order": "none"}, "run_times": {"this_property": ["Our DFT code, r²SCAN single point with Bader charges (6 atoms, 972 k-points): 38 s on 4 vCPUs (Intel Xeon)."]}}